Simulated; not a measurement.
{"series": "Adsorption of Si(nPr)(OMe)3 on TiN(111)", "what_changes": "how the surface is ended", "about": "These values are gathered from the members' own records, and the series may have further members that aren't given here. A pair of members is compared in the methods that have both. The methods disagree on it if two put it in opposite orders, each by more than any stated margin, and it's otherwise too close to tell if one is within that margin. Signs are counted likewise. A percentage is null where the mean size is within the margin. Agreement between methods doesn't show that they're right.", "quantities": [{"quantity": "adsorption energy, in eV", "methods_and_checks": ["Plane-wave PAW DFT, with one adsorbate in a periodic slab's cell. A learned potential proposed the poses, r²SCAN+rVV10 relaxed the best, and the other functionals took its lowest structure, which they relaxed again on metals and left as it was elsewhere, so another form may be lower in them. Each value is for the lowest structure found in which the adsorbate stays whole, counted from the clean slab and the free adsorbate, and is negative for binding. A member that reacted in every start, or in effect in its lowest structure, is missing. Reactions weren't searched for and no barrier was calculated, so a member with no remark on a lower product may be only metastable too. Members can also differ in their cell, as each one's coverage shows, and unlike surfaces in their slab's thickness and in how fully they're ended."], "members": [{"member": "TiN(111), with a full layer of NH in the places of the next N", "note": "0.7 per nm²; no bond to the surface; its class is unchecked against measurements", "r²SCAN+rVV10": -0.76, "rev-vdW-DF2": -0.65, "vdW-DF2": -0.69}, {"member": "TiN(111), with a full layer of O in the places of the next N", "note": "0.7 per nm²; O bonded to the surface's Ti at 2.16 Å, with 3 Ti–N bonds of the slab opened; its class is unchecked against measurements", "r²SCAN+rVV10": -1.62, "rev-vdW-DF2": -1.42, "vdW-DF2": -2.03}, {"member": "TiN(111), with a full layer of O in the places of the next N, and H on one O in three", "note": "0.6 per nm²; hydrogen-bonded; its class is unchecked against measurements", "r²SCAN+rVV10": -1.21, "rev-vdW-DF2": -1.06, "vdW-DF2": -1.04}], "agreement": {"margin": 0.05, "all methods": {"on_each_member's_sign": {"agree": 3, "disagree": 0}, "on_each_pair's_order": {"agree": 3, "disagree": 0}}, "rev-vdW-DF2 against r²SCAN+rVV10": {"on_each_member's_sign": {"agree": 3, "disagree": 0}, "on_each_pair's_order": {"agree": 3, "disagree": 0}, "mean_difference": 0.153, "mean_absolute_difference_as_percent_of_the_mean_size": 12.8, "mean_absolute_difference_in_changes_between_members_as_percent_of_their_mean_size": 10.5}, "vdW-DF2 against r²SCAN+rVV10": {"on_each_member's_sign": {"agree": 3, "disagree": 0}, "on_each_pair's_order": {"agree": 3, "disagree": 0}, "mean_difference": -0.0567, "mean_absolute_difference_as_percent_of_the_mean_size": 18.1, "mean_absolute_difference_in_changes_between_members_as_percent_of_their_mean_size": 67.4}}}]}